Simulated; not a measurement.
{"material": "Cm ScAl₃N₄(010) [wurtzite (11-20)] on F-43m GaP(110)", "family": "junctions of semiconductors and insulators", "design": {"substrate": "GaP", "film": "ScAl3N4", "fit": 1}, "method": "One abrupt interface between two stoichiometric slabs in vacuum, at 0 K, with the film strained to the substrate. Indices are on the axes of each space group's standard setting. Each crystal was relaxed beforehand in r²SCAN+rVV10 in VASP. The learned potential PET-MAD ranked its faces and endings, and with D3 chose the arrangement, and but for magnetic metals and some other magnets set the film's thinning and inner displacements and each slab's far face, which DFT holds as they are. r²SCAN+rVV10 in our DFT code (PAW, 480 eV, dipole correction) relaxed up to 6 Å on each side of the interface, and the same atoms of each slab alone, for up to three pairs of endings. The values are those of the pair with the highest work of separation less the cost of its two cuts, which is the potential's less what the bare slabs gain in DFT. Band edges are those of the unstrained bulk crystals in HSE06, plus any spin–orbit shift from r²SCAN in VASP, lined up by the atoms' potentials in each slab's middle, and followed to the interface along any field there.", "check_against_measurements": {"summary": "The valence offsets were compared with published measurements on 103 pairs, whatever face was measured, and the conduction offsets on 40, many of them derived from measured gaps. They were 0.91 and 0.93 eV off (root mean square). Half of the valence offsets were within 0.38 eV, but 19 missed by over 1 eV, and the worst by 3.9 eV. Sorted afterwards, those with a face that is said to be made neutral by a partly filled plane, or with a warning of a field, did no better than predicting no change, and those with a gap of over 6 eV were about 1.2 eV off. The work and the dipole are unchecked. About a fifth of the library was added after this comparison: most of its magnets, ordered alloys and semimetals, every crystal of over 24 atoms, and those with Pr, Nd or a noble gas.", "properties": {"valence offset": {"bar": "missed, with a mean error in a change of 0.92 eV, against a bar of 0.35 and 1.76 for predicting no change", "least_change_taken_as_resolved": "0.95 eV"}, "conduction offset": {"bar": "missed, with a mean error in a change of 0.70 eV, against a bar of 0.35 and 1.42 for predicting no change", "least_change_taken_as_resolved": "0.95 eV"}}}, "known_limit": "Our DFT code often warns that a k-mesh, which is shifted off Γ, lacks the crystal's symmetry. For 107 bulk crystals with that warning, the HSE06 gaps were within 0.1 eV of VASP's. Its effect on the slabs is untested.", "warnings": ["ScAl₃N₄ is a small ordered cell, which stands for a crystal whose mixed atoms are usually disordered. Its gap and band edges may differ from a random one's by a few tenths of an eV.", "Nothing tests how far the two crystals would react in time, or whether this interface could be grown. Other faces, endings or oxygen contents can give very different values."], "substrate": {"formula": "GaP", "space_group": "F-43m", "lattice_lengths_A": [5.434, 5.434, 5.434], "face": "(110)", "cells_in_the_ending": 1, "outer_planes_before_relaxing": "GaP, GaP at 1.9 Å", "on_the_relaxed_bare_face": "each element's outermost atom lies at a depth of 0.0 Å for P and 0.6 Å for Ga", "hse06_gap_eV": 2.21, "r2scan_rvv10_gap_without_spin_orbit_coupling_eV": 1.79, "spin_orbit_coupling_included": true, "bare_ionisation_energy_eV": 5.75, "bare_electron_affinity_eV": 3.53}, "film": {"formula": "ScAl3N4", "space_group": "Cm", "lattice_lengths_A": [11.554, 3.202, 5.592], "face": "(010)", "cells_in_the_ending": 1, "outer_planes_before_relaxing": "ScAl₃N₄, ScAl₃N₄ at 1.6 Å", "on_the_relaxed_bare_face": "each element's outermost atom lies at a depth of 0.0 Å for Sc, 0.0 Å for N and 0.4 Å for Al", "note": "The lattice lengths are the unstrained crystal's, and the bare levels the strained film's.", "hse06_gap_eV": 5.04, "r2scan_rvv10_gap_without_spin_orbit_coupling_eV": 4.23, "spin_orbit_coupling_included": false, "bare_ionisation_energy_eV": 6.03, "bare_electron_affinity_eV": 0.99}, "fit": "2 cells of ScAl₃N₄(010) on 5 of GaP(110), with [001] along [001], in 104.4 Å² and 292 atoms; the film is strained by −2.8% and −5.0% in the plane and +3.8% along its normal", "values": {"valence_offset_eV": -1.68, "conduction_offset_eV": 1.15, "work_of_separation_J_per_m2": 1.26, "shortest_distance_across_A": 1.75, "interface_dipole_eV": -1.39, "alignment": "straddling (type I), with the lower conduction edge in GaP and the higher valence edge in GaP"}, "standard_errors": {}, "definitions": {"valence_offset_eV": "The film's valence edge less the substrate's.", "conduction_offset_eV": "The film's conduction edge less the substrate's.", "work_of_separation_J_per_m2": "The energy to part the interface into two relaxed slabs, with the film still strained.", "shortest_distance_across_A": "The shortest distance between an atom of the substrate and one of the film.", "interface_dipole_eV": "How far joining raises the film's levels against the substrate's, from where a common vacuum level puts them."}, "search": ["the learned potential PET-MAD, with D3's dispersion, relaxed 32 placings, and has a work of separation of 1.25 J/m² for this one", "GaP ends, before relaxing and in one cell of its face, in GaP, GaP at 1.9 Å", "ScAl₃N₄ ends, before relaxing and in one cell of its face, in ScAl₃N₄, ScAl₃N₄ at 1.6 Å", "ScAl₃N₄'s indices are on its ordered cell's axes, and its (010) is the (11-20) face of its parent wurtzite"], "other_endings": [], "bonding": "shortest distance across 1.75 Å (N–P, the film's atom first); contacts within 1.17 times their covalent radii and 0.7 Å of both atoms' shortest: N–P 1.0 per nm² at 1.75 Å, N–Ga 3.8 per nm² at 1.90–2.06 Å, Al–Ga 1.9 per nm² at 2.36–2.71 Å, Al–P 2.9 per nm² at 2.47–2.60 Å, Sc–P 1.9 per nm² at 2.53–2.66 Å", "structure": {"cell_A": [[0.0, 5.434, 0.0], [-19.214, 0.0, 0.0], [0.0, 0.0, 51.2]], "symbols": "Ga P Ga P Ga P Ga P Ga P Ga P Ga P Ga P Ga P Ga P Ga P Ga P Ga P Ga P Ga P Ga P Ga P Ga P Ga P Ga P Ga P Ga P Ga P Ga P Ga P Ga P Ga P Ga P Ga P Ga P Ga P Ga P Ga P Ga P Ga P Ga P Ga P Ga P Ga P Ga P Ga P Ga P Ga P Ga P Ga P Ga P Ga P Ga P Ga P Ga P Sc Al Al Al N N N N Sc Al Al Al N N N N Sc Al Al Al N N N N Sc Al Al Al N N N N Sc Al Al Al N N N N Sc Al Al Al N N N N Sc Al Al Al N N N N Sc Al Al Al N N N N Sc Al Al Al N N N N Sc Al Al Al N N N N Sc Al Al Al N N N N Sc Al Al Al N N N N Sc Al Al Al N N N N Sc Al Al Al N N N N Sc Al Al Al N N N N Sc Al Al Al N N N N Sc Al Al Al N N N N Sc Al Al Al N N N N Sc Al Al Al N N N N Sc Al Al Al N N N N Sc Al Al Al N N N N Sc Al Al Al N N N N Sc Al Al Al N N N N Sc Al Al Al N N N N", "substrate_atoms": 100, "positions_from_the_learned_potential_A": [[-13.46, 2.34, 7.31], [-15.38, 1.2, 6.71], [-15.37, 0.0, 8.76], [-13.45, 4.08, 8.84], [-13.45, 2.7, 10.77], [-15.37, 1.34, 10.73], [-15.37, 0.0, 12.67], [-13.45, 4.08, 12.67], [-13.45, 2.72, 14.59], [-15.37, 1.36, 14.59], [-15.37, 0.0, 16.51], [-13.45, 4.08, 16.51], [-13.45, 2.72, 18.43], [-15.37, 1.36, 18.43], [-15.34, 5.43, 20.35], [-13.42, 4.09, 20.38], [-13.56, 2.86, 22.39], [-15.38, 1.38, 22.25], [-15.93, 0.1, 24.12], [-13.59, 4.49, 24.19], [-9.61, 2.34, 7.31], [-11.53, 1.2, 6.71], [-11.53, 0.0, 8.76], [-9.61, 4.08, 8.84], [-9.61, 2.7, 10.77], [-11.53, 1.34, 10.73], [-11.53, 0.0, 12.67], [-9.61, 4.08, 12.67], [-9.61, 2.72, 14.59], [-11.53, 1.36, 14.59], [-11.53, 0.0, 16.51], [-9.61, 4.08, 16.51], [-9.61, 2.72, 18.43], [-11.53, 1.36, 18.43], [-11.54, 0.09, 20.43], [-9.62, 4.15, 20.42], [-9.57, 2.86, 22.38], [-11.51, 1.56, 22.4], [-11.54, 0.07, 24.19], [-9.58, 4.05, 24.52], [-5.77, 2.34, 7.31], [-7.69, 1.2, 6.71], [-7.69, 0.0, 8.76], [-5.77, 4.08, 8.84], [-5.76, 2.7, 10.77], [-7.69, 1.34, 10.73], [-7.69, 0.0, 12.67], [-5.76, 4.08, 12.67], [-5.76, 2.72, 14.59], [-7.69, 1.36, 14.59], [-7.69, 0.0, 16.51], [-5.76, 4.08, 16.51], [-5.76, 2.72, 18.43], [-7.69, 1.36, 18.43], [-7.67, 0.04, 20.37], [-5.79, 4.05, 20.39], [-5.72, 2.78, 22.38], [-7.71, 1.45, 22.28], [-7.52, 0.15, 24.18], [-5.76, 4.16, 24.33], [-1.93, 2.34, 7.31], [-3.85, 1.2, 6.71], [-3.84, 0.0, 8.76], [-1.92, 4.08, 8.84], [-1.92, 2.7, 10.77], [-3.84, 1.34, 10.73], [-3.84, 0.0, 12.67], [-1.92, 4.08, 12.67], [-1.92, 2.72, 14.59], [-3.84, 1.36, 14.59], [-3.84, 0.0, 16.51], [-1.92, 4.08, 16.51], [-1.92, 2.72, 18.43], [-3.84, 1.36, 18.43], [-3.88, 5.41, 20.37], [-1.95, 4.05, 20.27], [-1.9, 2.48, 21.98], [-3.87, 1.28, 22.34], [-3.44, 5.27, 24.22], [-1.82, 3.81, 23.77], [-17.3, 2.34, 7.31], [-0.01, 1.2, 6.71], [-0.0, 0.0, 8.76], [-17.29, 4.08, 8.84], [-17.29, 2.7, 10.77], [-0.0, 1.34, 10.73], [0.0, 0.0, 12.67], [-17.29, 4.08, 12.67], [-17.29, 2.72, 14.59], [0.0, 1.36, 14.59], [0.0, 0.0, 16.51], [-17.29, 4.08, 16.51], [-17.29, 2.72, 18.43], [0.0, 1.36, 18.43], [-19.2, 5.35, 20.27], [-17.26, 4.07, 20.3], [-17.33, 2.63, 22.13], [-19.17, 1.19, 22.17], [-19.21, 5.12, 24.05], [-17.24, 3.7, 24.14], [-6.81, 0.02, 44.49], [-8.9, 3.62, 43.92], [-11.38, 5.12, 44.09], [-4.29, 3.73, 44.06], [-7.14, 3.45, 44.22], [-9.57, 5.29, 44.17], [-2.54, 3.56, 44.48], [-4.86, 5.42, 44.18], [-2.03, 2.6, 42.76], [-4.29, 0.75, 42.62], [-6.62, 2.61, 42.64], [-9.1, 0.8, 42.61], [-2.39, 0.6, 42.62], [-4.71, 2.62, 42.59], [-7.25, 0.88, 42.72], [-9.56, 2.61, 42.55], [-6.78, 5.35, 41.0], [-9.04, 3.45, 40.93], [-11.46, 5.28, 40.96], [-4.3, 3.52, 40.93], [-7.14, 3.34, 40.97], [-9.52, 5.31, 40.96], [-2.44, 3.55, 41.02], [-4.72, 5.36, 40.94], [-1.96, 2.62, 39.31], [-4.22, 0.72, 39.31], [-6.65, 2.57, 39.31], [-9.12, 0.78, 39.31], [-2.32, 0.62, 39.31], [-4.73, 2.58, 39.31], [-7.28, 0.86, 39.31], [-9.5, 2.63, 39.31], [-6.76, 5.34, 37.65], [-9.02, 3.44, 37.65], [-11.46, 5.28, 37.65], [-4.32, 3.5, 37.65], [-7.13, 3.34, 37.65], [-9.53, 5.29, 37.65], [-2.47, 3.57, 37.65], [-4.69, 5.35, 37.65], [-1.96, 2.62, 35.99], [-4.22, 0.72, 35.99], [-6.65, 2.57, 35.99], [-9.12, 0.78, 35.99], [-2.32, 0.62, 35.99], [-4.73, 2.58, 35.99], [-7.28, 0.86, 35.99], [-9.5, 2.63, 35.99], [-6.76, 5.34, 34.33], [-9.02, 3.44, 34.33], [-11.46, 5.28, 34.33], [-4.32, 3.5, 34.33], [-7.13, 3.34, 34.33], [-9.53, 5.29, 34.33], [-2.47, 3.57, 34.33], [-4.69, 5.35, 34.33], [-1.96, 2.62, 32.67], [-4.22, 0.72, 32.67], [-6.65, 2.57, 32.67], [-9.12, 0.78, 32.67], [-2.32, 0.62, 32.67], [-4.73, 2.58, 32.67], [-7.28, 0.86, 32.67], [-9.5, 2.63, 32.67], [-6.79, 5.37, 30.96], [-9.06, 3.48, 31.02], [-11.45, 5.3, 31.03], [-4.3, 3.48, 31.04], [-7.18, 3.36, 31.0], [-9.54, 5.34, 31.0], [-2.45, 3.55, 30.97], [-4.72, 5.32, 31.06], [-1.9, 2.59, 29.3], [-4.25, 0.7, 29.46], [-6.7, 2.63, 29.33], [-9.16, 0.89, 29.38], [-2.34, 0.58, 29.28], [-4.78, 2.54, 29.45], [-7.33, 0.92, 29.27], [-9.59, 2.72, 29.33], [-6.94, 0.04, 27.53], [-9.18, 3.63, 27.7], [-11.49, 5.34, 27.75], [-4.33, 3.43, 27.84], [-7.33, 3.46, 27.66], [-9.6, 0.04, 27.71], [-2.49, 3.52, 27.61], [-4.9, 5.19, 27.95], [-1.92, 2.51, 25.93], [-4.25, 0.77, 26.63], [-6.64, 2.68, 26.1], [-9.51, 1.14, 26.15], [-2.61, 0.51, 25.97], [-4.93, 2.36, 26.47], [-7.67, 1.15, 25.77], [-9.82, 3.03, 25.92], [-16.42, 0.02, 44.49], [-18.51, 3.62, 43.92], [-1.77, 5.12, 44.09], [-13.9, 3.73, 44.06], [-16.74, 3.45, 44.22], [-19.17, 5.29, 44.17], [-12.15, 3.56, 44.48], [-14.47, 5.42, 44.18], [-11.64, 2.6, 42.76], [-13.9, 0.75, 42.62], [-16.23, 2.61, 42.64], [-18.71, 0.8, 42.61], [-12.0, 0.6, 42.62], [-14.31, 2.62, 42.59], [-16.86, 0.88, 42.72], [-19.17, 2.61, 42.55], [-16.39, 5.35, 41.0], [-18.65, 3.45, 40.93], [-1.85, 5.28, 40.96], [-13.91, 3.52, 40.93], [-16.75, 3.34, 40.97], [-19.13, 5.31, 40.96], [-12.05, 3.55, 41.02], [-14.33, 5.36, 40.94], [-11.56, 2.62, 39.31], [-13.83, 0.72, 39.31], [-16.26, 2.57, 39.31], [-18.73, 0.78, 39.31], [-11.93, 0.62, 39.31], [-14.34, 2.58, 39.31], [-16.88, 0.86, 39.31], [-19.11, 2.63, 39.31], [-16.37, 5.34, 37.65], [-18.63, 3.44, 37.65], [-1.85, 5.28, 37.65], [-13.92, 3.5, 37.65], [-16.73, 3.34, 37.65], [-19.14, 5.29, 37.65], [-12.08, 3.57, 37.65], [-14.3, 5.35, 37.65], [-11.56, 2.62, 35.99], [-13.83, 0.72, 35.99], [-16.26, 2.57, 35.99], [-18.73, 0.78, 35.99], [-11.93, 0.62, 35.99], [-14.34, 2.58, 35.99], [-16.88, 0.86, 35.99], [-19.11, 2.63, 35.99], [-16.37, 5.34, 34.33], [-18.63, 3.44, 34.33], [-1.85, 5.28, 34.33], [-13.92, 3.5, 34.33], [-16.73, 3.34, 34.33], [-19.14, 5.29, 34.33], [-12.08, 3.57, 34.33], [-14.3, 5.35, 34.33], [-11.56, 2.62, 32.67], [-13.83, 0.72, 32.67], [-16.26, 2.57, 32.67], [-18.73, 0.78, 32.67], [-11.93, 0.62, 32.67], [-14.34, 2.58, 32.67], [-16.88, 0.86, 32.67], [-19.11, 2.63, 32.67], [-16.39, 5.33, 31.01], [-18.62, 3.43, 31.03], [-1.83, 5.27, 30.99], [-13.92, 3.5, 31.05], [-16.72, 3.32, 31.01], [-19.11, 5.29, 31.0], [-12.07, 3.59, 31.0], [-14.32, 5.33, 31.04], [-11.65, 2.65, 29.31], [-13.85, 0.7, 29.42], [-16.23, 2.54, 29.38], [-18.68, 0.75, 29.34], [-11.96, 0.64, 29.38], [-14.3, 2.55, 29.41], [-16.82, 0.82, 29.29], [-19.05, 2.59, 29.41], [-16.33, 5.33, 27.59], [-18.57, 3.37, 27.75], [-1.78, 5.2, 27.61], [-13.96, 3.43, 27.77], [-16.65, 3.3, 27.69], [-19.06, 5.22, 27.69], [-12.08, 3.62, 27.59], [-14.27, 5.28, 27.76], [-12.07, 2.92, 25.74], [-13.7, 0.65, 26.21], [-16.11, 2.56, 26.04], [-18.58, 0.79, 26.08], [-11.75, 0.82, 26.06], [-14.24, 2.4, 26.21], [-16.66, 0.83, 25.76], [-0.02, 2.42, 26.39]], "relaxed_positions_A": [[-13.46, 2.34, 7.31], [-15.38, 1.2, 6.71], [-15.37, 0.0, 8.76], [-13.45, 4.08, 8.84], [-13.45, 2.7, 10.77], [-15.37, 1.34, 10.73], [-15.37, 0.0, 12.67], [-13.45, 4.08, 12.67], [-13.45, 2.72, 14.59], [-15.37, 1.36, 14.59], [-15.37, 0.0, 16.51], [-13.45, 4.08, 16.51], [-13.45, 2.72, 18.43], [-15.37, 1.36, 18.43], [-15.34, 5.42, 20.35], [-13.42, 4.08, 20.39], [-13.56, 2.86, 22.41], [-15.38, 1.37, 22.25], [-15.96, 0.11, 24.13], [-13.6, 4.51, 24.21], [-9.61, 2.34, 7.31], [-11.53, 1.2, 6.71], [-11.53, 0.0, 8.76], [-9.61, 4.08, 8.84], [-9.61, 2.7, 10.77], [-11.53, 1.34, 10.73], [-11.53, 0.0, 12.67], [-9.61, 4.08, 12.67], [-9.61, 2.72, 14.59], [-11.53, 1.36, 14.59], [-11.53, 0.0, 16.51], [-9.61, 4.08, 16.51], [-9.61, 2.72, 18.43], [-11.53, 1.36, 18.43], [-11.54, 0.08, 20.43], [-9.61, 4.15, 20.42], [-9.58, 2.86, 22.39], [-11.51, 1.55, 22.41], [-11.54, 0.07, 24.22], [-9.59, 4.05, 24.55], [-5.77, 2.34, 7.31], [-7.69, 1.2, 6.71], [-7.69, 0.0, 8.76], [-5.77, 4.08, 8.84], [-5.76, 2.7, 10.77], [-7.69, 1.34, 10.73], [-7.69, 0.0, 12.67], [-5.76, 4.08, 12.67], [-5.76, 2.72, 14.59], [-7.69, 1.36, 14.59], [-7.69, 0.0, 16.51], [-5.76, 4.08, 16.51], [-5.76, 2.72, 18.43], [-7.69, 1.36, 18.43], [-7.67, 0.04, 20.38], [-5.79, 4.05, 20.4], [-5.71, 2.78, 22.41], [-7.71, 1.45, 22.29], [-7.55, 0.16, 24.21], [-5.75, 4.19, 24.36], [-1.93, 2.34, 7.31], [-3.85, 1.2, 6.71], [-3.84, 0.0, 8.76], [-1.92, 4.08, 8.84], [-1.92, 2.7, 10.77], [-3.84, 1.34, 10.73], [-3.84, 0.0, 12.67], [-1.92, 4.08, 12.67], [-1.92, 2.72, 14.59], [-3.84, 1.36, 14.59], [-3.84, 0.0, 16.51], [-1.92, 4.08, 16.51], [-1.92, 2.72, 18.43], [-3.84, 1.36, 18.43], [-3.88, 5.41, 20.38], [-1.94, 4.05, 20.28], [-1.88, 2.47, 21.99], [-3.86, 1.28, 22.35], [-3.4, 5.29, 24.24], [-1.79, 3.8, 23.79], [-17.3, 2.34, 7.31], [-0.01, 1.2, 6.71], [-0.0, 0.0, 8.76], [-17.29, 4.08, 8.84], [-17.29, 2.7, 10.77], [-0.0, 1.34, 10.73], [0.0, 0.0, 12.67], [-17.29, 4.08, 12.67], [-17.29, 2.72, 14.59], [0.0, 1.36, 14.59], [0.0, 0.0, 16.51], [-17.29, 4.08, 16.51], [-17.29, 2.72, 18.43], [0.0, 1.36, 18.43], [-19.2, 5.36, 20.27], [-17.26, 4.07, 20.31], [-17.33, 2.62, 22.13], [-19.16, 1.17, 22.17], [-19.19, 5.15, 24.1], [-17.24, 3.69, 24.15], [-6.82, 0.03, 44.53], [-8.9, 3.63, 43.96], [-11.38, 5.13, 44.13], [-4.3, 3.74, 44.1], [-7.14, 3.46, 44.26], [-9.57, 5.3, 44.21], [-2.55, 3.57, 44.52], [-4.87, 5.43, 44.22], [-2.03, 2.61, 42.8], [-4.3, 0.76, 42.66], [-6.63, 2.62, 42.68], [-9.1, 0.81, 42.65], [-2.4, 0.61, 42.66], [-4.71, 2.63, 42.63], [-7.25, 0.89, 42.76], [-9.56, 2.62, 42.59], [-6.78, 5.36, 41.04], [-9.04, 3.46, 40.97], [-11.46, 5.29, 41.0], [-4.3, 3.53, 40.97], [-7.15, 3.35, 41.01], [-9.53, 5.32, 41.0], [-2.45, 3.56, 41.06], [-4.72, 5.37, 40.98], [-1.96, 2.63, 39.35], [-4.22, 0.73, 39.35], [-6.66, 2.58, 39.35], [-9.12, 0.79, 39.35], [-2.33, 0.63, 39.35], [-4.73, 2.59, 39.35], [-7.28, 0.87, 39.35], [-9.5, 2.64, 39.35], [-6.76, 5.35, 37.69], [-9.03, 3.45, 37.69], [-11.46, 5.29, 37.69], [-4.32, 3.51, 37.69], [-7.13, 3.35, 37.69], [-9.54, 5.3, 37.69], [-2.48, 3.58, 37.69], [-4.7, 5.36, 37.69], [-1.96, 2.63, 36.03], [-4.22, 0.73, 36.03], [-6.66, 2.58, 36.03], [-9.12, 0.79, 36.03], [-2.33, 0.63, 36.03], [-4.73, 2.59, 36.03], [-7.28, 0.87, 36.03], [-9.5, 2.64, 36.03], [-6.76, 5.35, 34.37], [-9.03, 3.45, 34.37], [-11.46, 5.29, 34.37], [-4.32, 3.51, 34.37], [-7.13, 3.35, 34.37], [-9.54, 5.3, 34.37], [-2.48, 3.58, 34.37], [-4.7, 5.36, 34.37], [-1.96, 2.63, 32.71], [-4.22, 0.73, 32.71], [-6.66, 2.58, 32.71], [-9.12, 0.79, 32.71], [-2.33, 0.63, 32.71], [-4.73, 2.59, 32.71], [-7.28, 0.87, 32.71], [-9.5, 2.64, 32.71], [-6.8, 5.38, 30.99], [-9.07, 3.49, 31.04], [-11.45, 5.32, 31.05], [-4.3, 3.49, 31.07], [-7.19, 3.37, 31.04], [-9.54, 5.36, 31.03], [-2.44, 3.56, 31.01], [-4.73, 5.32, 31.11], [-1.91, 2.59, 29.32], [-4.25, 0.7, 29.49], [-6.69, 2.65, 29.35], [-9.16, 0.91, 29.41], [-2.35, 0.58, 29.33], [-4.78, 2.54, 29.5], [-7.33, 0.93, 29.3], [-9.62, 2.74, 29.36], [-6.95, 0.06, 27.54], [-9.19, 3.65, 27.74], [-11.48, 5.36, 27.77], [-4.33, 3.42, 27.87], [-7.35, 3.48, 27.7], [-9.6, 0.07, 27.75], [-2.51, 3.53, 27.66], [-4.92, 5.18, 27.99], [-1.94, 2.52, 25.96], [-4.27, 0.74, 26.64], [-6.64, 2.7, 26.12], [-9.54, 1.17, 26.18], [-2.61, 0.51, 26.03], [-4.95, 2.33, 26.54], [-7.71, 1.19, 25.79], [-9.85, 3.05, 25.95], [-16.42, 0.03, 44.53], [-18.51, 3.63, 43.96], [-1.77, 5.13, 44.13], [-13.9, 3.74, 44.1], [-16.75, 3.46, 44.26], [-19.17, 5.3, 44.21], [-12.15, 3.57, 44.52], [-14.47, 5.43, 44.22], [-11.64, 2.61, 42.8], [-13.9, 0.76, 42.66], [-16.23, 2.62, 42.68], [-18.71, 0.81, 42.65], [-12.0, 0.61, 42.66], [-14.32, 2.63, 42.63], [-16.86, 0.89, 42.76], [-19.17, 2.62, 42.59], [-16.39, 5.36, 41.04], [-18.65, 3.46, 40.97], [-1.85, 5.29, 41.0], [-13.91, 3.53, 40.97], [-16.75, 3.35, 41.01], [-19.13, 5.32, 41.0], [-12.05, 3.56, 41.06], [-14.33, 5.37, 40.98], [-11.56, 2.63, 39.35], [-13.83, 0.73, 39.35], [-16.26, 2.58, 39.35], [-18.73, 0.79, 39.35], [-11.93, 0.63, 39.35], [-14.34, 2.59, 39.35], [-16.89, 0.87, 39.35], [-19.11, 2.64, 39.35], [-16.37, 5.35, 37.69], [-18.63, 3.45, 37.69], [-1.85, 5.29, 37.69], [-13.93, 3.51, 37.69], [-16.74, 3.35, 37.69], [-19.14, 5.3, 37.69], [-12.08, 3.58, 37.69], [-14.3, 5.36, 37.69], [-11.56, 2.63, 36.03], [-13.83, 0.73, 36.03], [-16.26, 2.58, 36.03], [-18.73, 0.79, 36.03], [-11.93, 0.63, 36.03], [-14.34, 2.59, 36.03], [-16.89, 0.87, 36.03], [-19.11, 2.64, 36.03], [-16.37, 5.35, 34.37], [-18.63, 3.45, 34.37], [-1.85, 5.29, 34.37], [-13.93, 3.51, 34.37], [-16.74, 3.35, 34.37], [-19.14, 5.3, 34.37], [-12.08, 3.58, 34.37], [-14.3, 5.36, 34.37], [-11.56, 2.63, 32.71], [-13.83, 0.73, 32.71], [-16.26, 2.58, 32.71], [-18.73, 0.79, 32.71], [-11.93, 0.63, 32.71], [-14.34, 2.59, 32.71], [-16.89, 0.87, 32.71], [-19.11, 2.64, 32.71], [-16.4, 5.34, 31.04], [-18.62, 3.44, 31.07], [-1.83, 5.28, 31.02], [-13.92, 3.51, 31.09], [-16.72, 3.33, 31.05], [-19.11, 5.3, 31.05], [-12.07, 3.6, 31.04], [-14.33, 5.34, 31.08], [-11.67, 2.67, 29.33], [-13.87, 0.71, 29.44], [-16.23, 2.56, 29.4], [-18.68, 0.77, 29.38], [-11.98, 0.64, 29.41], [-14.29, 2.57, 29.45], [-16.81, 0.83, 29.33], [-19.06, 2.6, 29.47], [-16.38, 5.34, 27.61], [-18.58, 3.39, 27.81], [-1.78, 5.21, 27.64], [-13.97, 3.45, 27.79], [-16.66, 3.31, 27.72], [-19.04, 5.24, 27.76], [-12.09, 3.64, 27.61], [-14.3, 5.29, 27.81], [-12.09, 2.95, 25.74], [-13.72, 0.67, 26.26], [-16.11, 2.57, 26.05], [-18.62, 0.81, 26.1], [-11.75, 0.84, 26.09], [-14.25, 2.41, 26.26], [-16.67, 0.84, 25.79], [-0.06, 2.43, 26.48]], "largest_force_eV_per_A": 0.065}, "notes_on_the_results": {"warnings": ["In the slab of ScAl₃N₄, the elements' potentials have shifted from the bulk's by amounts that differ by 0.29 eV, and their mean places its edges."]}, "run_times": ["structure search with the learned potential PET-MAD and D3 (292 atoms): 716 s on 16 vCPUs (AMD EPYC).", "r²SCAN+rVV10 potentials and edges of a bulk crystal in our DFT code, 2 runs (2 to 8 atoms): 3 to 4 s each on 16 vCPUs (AMD EPYC).", "HSE06 band edges of a bulk crystal in our DFT code, 2 runs (2 to 8 atoms): 8 s each on 16 vCPUs (AMD EPYC, Intel Xeon).", "r²SCAN+rVV10 relaxation of a slab in our DFT code, 4 runs (100 to 292 atoms): 51 to 4,246 s each on 16 vCPUs (Intel Xeon).", "r²SCAN+rVV10 single point of a slab in our DFT code, 3 runs (100 to 292 atoms): 69 to 518 s each on 16 vCPUs (Intel Xeon)."]}